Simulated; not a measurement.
{"title": "Diffusion of Re through HfB₂, as an interstitial", "series": ["Guests in HfB₂, between the sites", "Re in conducting borides, oxides and phosphides, between the sites"], "method": "Plane-wave PAW DFT in our DFT code, in a neutral periodic cell of the ideal crystal, of fixed size, at 0 K, with no zero-point energy or spin–orbit coupling. The learned potential PET-OMat-S 1.0 proposed starting structures, and gives none of the values. r²SCAN relaxed them with quicker settings: a 2×2×2 k-mesh, a smearing of 0.2 eV, coarser grids, larger cores for a host's late metals, and plane waves that fade out around 390 eV. r²SCAN's energies are single points at those structures, on a 5×5×5 mesh (interpolated from a coarser one) with that cutoff at 450 eV and a search for lower electronic and magnetic states, and are extrapolated from a smearing of 0.1 eV to none. PBEsol, RPBE and optB86b-vdW gave single points on the coarse mesh, with spin only where r²SCAN has moments and with those structures stretched to each one's own lattice, and take r²SCAN's correction for the mesh.", "search": "The potential found 16 forms and tried 92 paths between them. r²SCAN then made 28 relaxations, screened the saddles that could matter by single points, and made 27 climbing-image elastic bands, from bent starts. No saddle's vibrations were calculated. The search lets the guest push out a host atom that stays near, but adds no other defect to the ideal crystal. This is diffusion through the perfect lattice, while in a real film grain boundaries are often much faster.", "definitions": "The migration barrier is the highest saddle of the lowest path found on which the guest can travel without end, over the defect's lowest form. The highest saddle over the guest's own element is the solution energy plus the barrier. The guest comes from hexagonal close-packed Re. A relaxation volume is by how much the defect would swell the crystal at a fixed shape (which the bulk modulus also assumes), and directions are on the conventional cell's three axes.", "known_errors": "Interstitials' barriers in compounds haven't been checked against measurements. In tests, a final mesh 1.6 times as dense moved 9 barriers by 0.01 eV on average (0.4% of their size, and 0.03 eV at most), and 21 vacancies' formation energies by 0.03 eV on average (1.4% of their size, and 0.13 eV at most). Cells of twice the size moved 14 barriers by 0.09 eV on average (3.0% of their size, and 0.39 eV at most), and 12 vacancies' formation energies by 0.07 eV on average (2.3% of their size, and 0.29 eV at most). VASP in our DFT code's place moved 7 barriers by 0.01 eV on average (0.3% of their size, and 0.02 eV at most), and 4 vacancies' formation energies by 0.01 eV on average (0.3% of their size, and 0.02 eV at most). The search can miss a lower path or form. Of 53 routes that a test searched again, twice as hard and with other potentials, 4 ended with a saddle or a resting form over 0.1 eV lower, and 2 with one that much higher, by up to 23% of the barrier. ", "host": {"name": "HfB₂", "structure": "AlB₂ type", "space_group": "P6/mmm (191)", "r²SCAN lattice constants, Å": [3.137, 3.137, 3.479], "r²SCAN bulk modulus, GPa": 258, "supercell": "192 sites, at least 12.55 Å from their images", "formation energy, eV per atom": {"r²SCAN": -1.07, "PBEsol": -1.08, "RPBE": -0.98, "optB86b-vdW": -1.04}, "r²SCAN mean Bader charges, e": {"Hf": 1.69, "B": -0.85}, "r²SCAN chemical potentials, in eV from the pure elements'": {"Hf-rich": {"Hf": 0.0, "B": -1.6}, "B-rich": {"Hf": -3.21, "B": 0.0}}}, "values": {"migration barrier, eV": {"r²SCAN": 3.0, "PBEsol": 2.8, "RPBE": 2.92, "optB86b-vdW": 2.91}, "solution energy, eV": {"r²SCAN": 12.01, "PBEsol": 12.18, "RPBE": 11.37, "optB86b-vdW": 11.79}, "highest saddle over the guest's own element, eV": {"r²SCAN": 15.01, "PBEsol": 14.98, "RPBE": 14.28, "optB86b-vdW": 14.7}, "directions": "That barrier is for travel within the (0 0 1) plane or any equivalent.", "migration barrier in all three dimensions, eV": {"r²SCAN": 3.2, "PBEsol": 3.07, "RPBE": 3.17, "optB86b-vdW": 3.13}, "with the guest never resting on a host atom's site": {"lowest such form over the lowest of all, eV": {"r²SCAN": 2.06, "PBEsol": 2.12, "RPBE": 2.01, "optB86b-vdW": 2.04}, "migration barrier from that form, eV": {"r²SCAN": 1.01, "PBEsol": 0.68, "RPBE": 1.15, "optB86b-vdW": 0.9}}, "agreement": "r²SCAN, PBEsol, RPBE and optB86b-vdW put the migration barrier from 2.80 to 3.00 eV, a spread of 7% of r²SCAN's value."}, "rates": {"about": "Each is log₁₀ of a rate in s⁻¹, as ν exp(−E/kT) with that functional's energy. ν is 7 THz, the frequency in a sine-shaped well of the limiting hop's r²SCAN height, length and mass. That leaves out the entropy and the number of equivalent hops, which can add two or more decades, and an error of 0.1 eV is 0.75 decades at 400 °C.", "one interstitial's passages over the highest saddle": {"100 °C": {"r²SCAN": -27.7, "PBEsol": -25.0, "RPBE": -26.6, "optB86b-vdW": -26.5}, "400 °C": {"r²SCAN": -9.6, "PBEsol": -8.1, "RPBE": -9.0, "optB86b-vdW": -9.0}, "800 °C": {"r²SCAN": -1.2, "PBEsol": -0.3, "RPBE": -0.9, "optB86b-vdW": -0.8}}}, "the lowest form, in r²SCAN": {"form": "The guest is on a site of B, 0.06 Å from its centre. Empty or shared site: B (1.8 Å from the guest). An atom of B (2.0 Å from the guest) lies off the sites, 1.49 Å from an atom of B. An atom of B (2.0 Å from the guest) lies off the sites, 1.49 Å from an atom of B.", "guest's nearest atoms' distances, Å": {"B": [2.01, 2.02, 2.06, 2.06]}, "guest's moment, μB": 0.0, "relaxation volume, Å³": 32.3, "atoms around the guest (x y z from it, Å)": "B -0.74 -1.87 0.00; B 0.75 -1.87 0.00; B -1.78 1.04 0.00; B 1.79 1.03 0.00; Hf 0.00 1.90 1.81; Hf 0.00 1.90 -1.81; Hf -1.70 -0.84 1.85; Hf -1.70 -0.84 -1.85; Hf 1.70 -0.84 -1.85; Hf 1.70 -0.84 1.85; B 1.62 2.78 0.00; B -1.61 2.79 0.00; B -3.24 0.07 0.00; B 3.25 0.07 0.00; B -1.91 -2.83 0.00; B 1.91 -2.83 0.00"}, "the highest saddle, in r²SCAN": {"on a hop in which": "an atom of B moves 1.43 Å and the guest moves 1.2 Å", "guest's nearest atoms' distances, Å": {"B": [1.91, 1.98, 1.98], "Hf": [2.35]}, "guest's moment, μB": 0.0, "relaxation volume, Å³": 32.3, "atoms around the guest (x y z from it, Å)": "B -0.05 1.89 0.28; B 1.91 -0.33 -0.40; B -1.91 -0.34 -0.39; Hf -0.01 -1.37 1.92; Hf 0.00 -1.25 -2.20; B 1.57 -2.05 -0.25; B -1.58 -2.06 -0.24; Hf 1.67 1.49 1.65; Hf -1.70 1.47 1.68; B -0.01 -2.94 -0.22; Hf -1.56 1.54 -1.96; Hf 1.56 1.55 -1.97; B 0.01 2.95 -0.73; B 3.25 0.64 -0.24; B -3.25 0.63 -0.23; B -0.01 0.60 3.35"}, "path": {"about": "Energies here are r²SCAN's with the quicker settings, over form A, which is the lowest with the final ones. These hops can be repeated without end, and each round advances the guest by 1.57 Å along [1 0 0] on average.", "forms": {"A": {"energy, eV": 0.0, "form": "The guest is on a site of B, 0.06 Å from its centre. Empty or shared site: B (1.8 Å from the guest). An atom of B (2.0 Å from the guest) lies off the sites, 1.49 Å from an atom of B. An atom of B (2.0 Å from the guest) lies off the sites, 1.49 Å from an atom of B."}, "B": {"energy, eV": 0.33, "form": "The guest is on a site of B, 0.4 Å from its centre. Empty or shared site: B (2.8 Å from the guest). An atom of B (2.2 Å from the guest) lies off the sites, 1.52 Å from an atom of B. An atom of B (3.2 Å from the guest) lies off the sites, 1.52 Å from an atom of B."}, "C": {"energy, eV": 0.2, "form": "The guest is on a site of B, 0.14 Å from its centre. Empty or shared site: B (1.7 Å from the guest). An atom of B (2.0 Å from the guest) lies off the sites, 1.57 Å from an atom of B. An atom of B (2.0 Å from the guest) lies off the sites, 1.57 Å from an atom of B."}, "D": {"energy, eV": 2.54, "form": "The guest lies off the sites, 1.06 Å from the nearest. Empty or shared site: B (1.1 Å from the guest). An atom of B (1.8 Å from the guest) lies off the sites, 1.47 Å from an atom of B."}}, "hops": [{"from": "A", "to": "B", "in which": "an atom of B moves 2.35 Å", "top, eV": 0.98}, {"from": "B", "to": "A", "in which": "an atom of B moves 0.95 Å and an atom of B moves 0.87 Å", "top, eV": 0.92}, {"from": "A", "to": "C", "in which": "an atom of B moves 1.09 Å and an atom of B moves 1.08 Å", "top, eV": 0.77}, {"from": "C", "to": "D", "in which": "an atom of B moves 1.43 Å and the guest moves 1.2 Å", "top, eV": 3.11}, {"from": "D", "to": "D", "in which": "the guest moves 0.79 Å", "top, eV": 2.68}, {"from": "D", "to": "C", "in which": "an atom of B moves 1.43 Å and the guest moves 1.2 Å", "top, eV": 3.11}, {"from": "C", "to": "A", "in which": "an atom of B moves 1.09 Å and an atom of B moves 1.08 Å", "top, eV": 0.77}]}, "run_times": ["r²SCAN relaxation of the perfect supercell, in our DFT code (192 atoms): 156 s on 16 vCPUs (AMD EPYC).", "r²SCAN single points at the full cutoff, on the fine mesh with a search for lower electronic states, and on the coarse mesh, in our DFT code (192 atoms): 1,682 s on 32 vCPUs (Intel Xeon).", "single points in PBEsol, RPBE, optB86b-vdW, in our DFT code (192 atoms): 279 s on 8 vCPUs (AMD EPYC).", "relaxations of a reference crystal or molecule in each functional, in our DFT code, 8 runs (2 to 36 atoms): 7 to 37 s each on 8 vCPUs (AMD EPYC).", "a search for forms and paths with the learned potential PET-OMat-S 1.0, which only proposes structures (193 atoms): 3,054 s on 8 vCPUs (AMD EPYC).", "a stretch of the search for the lowest path, which is many r²SCAN relaxations and elastic bands, in our DFT code (193 atoms): 1,356 s on one H100.", "r²SCAN single points at the full cutoff, on the fine mesh with a search for lower electronic states, and on the coarse mesh, in our DFT code, 5 runs (193 atoms): 47 to 59 s each on one H100.", "single points in PBEsol, RPBE, optB86b-vdW, in our DFT code (193 atoms): 44 s on one H100."]}